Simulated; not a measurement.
{"series": "Wet etching by HF with H₃PO₄, with 3 further water molecules: Si–NHSiH₃, with NH₂ or F on the centre", "what_changes": "the number of F groups on the centre", "about": "These values are gathered from the members' own records, and the series may have further members that aren't given here. A pair of members is compared in the methods that have both. The methods disagree on it if two put it in opposite orders, each by more than any stated margin, and it's otherwise too close to tell if one is within that margin. Signs are counted likewise. A percentage is null where the mean size is within the margin. Agreement between methods doesn't show that they're right.", "quantities": [{"quantity": "the free-energy barrier at 25 °C, in kJ/mol, as the largest rise from the separate reactants, their complex or an intermediate", "methods_and_checks": ["Each cluster is a free molecule, whose name gives the bond that breaks after a dash, or as atoms 1 and 2 of its SMILES, and one step's rate isn't a film's etch rate. The functionals' values are def2-TZVPD single points by PySCF 2.15.1, in SMD water unless another continuum is named, on B3LYP-D4's structures, which a learned potential proposed, and with B3LYP-D4's vibrations. Any CCSD(T) is Psi4 1.11's DLPNO, with MP2's correction to the basis limit and ωB97M-V's solvation. The separate reactants are the cluster alone, and the etchant with its waters, each at 1 mol/L but for water, which is pure. Every method's barrier is along the path whose top is the lowest found by ωB97M-V, though it may start from a minimum beside that path, and every method's highest free energy is on that same path, which needn't be the lowest by the other methods. These calculations missed their check against measurements. ωB97M-V's barriers are 13 kJ/mol (17%) off on average for molecules in water, and order 49 of 53 clearly different pairs rightly, but its differences are about as far off as the measured ones are large. Against films' etch rates it's 27 kJ/mol (30%) off for Si, Ge and their compounds, and 44 (54%) too low for metals' oxides. It orders only 24 of 35 clear pairs of films rightly, and wrongly makes nitride faster than silica in dilute HF, and Ge slower than Si in H₂O₂.", "The etchant's parts start together, and the cost of bringing them together from a dilute bath is left out."]}, {"quantity": "the path's highest free energy above the separate reactants at 25 °C, in kJ/mol", "methods_and_checks": ["Each cluster is a free molecule, whose name gives the bond that breaks after a dash, or as atoms 1 and 2 of its SMILES, and one step's rate isn't a film's etch rate. The functionals' values are def2-TZVPD single points by PySCF 2.15.1, in SMD water unless another continuum is named, on B3LYP-D4's structures, which a learned potential proposed, and with B3LYP-D4's vibrations. Any CCSD(T) is Psi4 1.11's DLPNO, with MP2's correction to the basis limit and ωB97M-V's solvation. The separate reactants are the cluster alone, and the etchant with its waters, each at 1 mol/L but for water, which is pure. Every method's barrier is along the path whose top is the lowest found by ωB97M-V, though it may start from a minimum beside that path, and every method's highest free energy is on that same path, which needn't be the lowest by the other methods. These calculations missed their check against measurements. ωB97M-V's barriers are 13 kJ/mol (17%) off on average for molecules in water, and order 49 of 53 clearly different pairs rightly, but its differences are about as far off as the measured ones are large. Against films' etch rates it's 27 kJ/mol (30%) off for Si, Ge and their compounds, and 44 (54%) too low for metals' oxides. It orders only 24 of 35 clear pairs of films rightly, and wrongly makes nitride faster than silica in dilute HF, and Ge slower than Si in H₂O₂.", "The etchant's parts start together, and the cost of bringing them together from a dilute bath is left out."], "members": [{"member": "Si(NH₂)₃–NHSiH₃", "ωB97M-V": 5.8, "PBE0-D3(BJ)": 3.6, "r²SCAN-D4": -1.4, "LC-ωPBE-D3(BJ)": 2.2, "ωB97M-V in C-PCM": 26.4}, {"member": "Si(NH₂)₂F–NHSiH₃", "ωB97M-V": 18.0, "PBE0-D3(BJ)": 8.4, "r²SCAN-D4": 5.7, "LC-ωPBE-D3(BJ)": 13.2, "ωB97M-V in C-PCM": 26.0}, {"member": "SiF₃–NHSiH₃", "ωB97M-V": 34.3, "PBE0-D3(BJ)": 31.6, "r²SCAN-D4": 22.7, "LC-ωPBE-D3(BJ)": 31.3}]}]}